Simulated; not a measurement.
{"formula": "RaRuF6", "space_group": "R-3m", "property": "effective masses", "method": {"name": "r²SCAN without spin–orbit coupling or phonons, as the bare bands' conductivity masses, averaged over each edge's carriers at 300 K", "program": "The DFT code and BoltzTraP2 26.3.1"}, "notes": ["A carrier's mass is the harmonic mean over directions.", "The distance to the next band is the least at one k-point, among the states within 0.1 eV of the edge.", "The masses are averaged over magnetic domains.", "Spin–orbit coupling on its heavy atoms can change the masses markedly.", "The moments are held in their order, which a real crystal may have lost at 300 K. Another order, even of nearly the same energy, can halve or double a heavy mass.", "The remaining notes are on the crystal's structure and ground state.", "Nearly all the compounds of Ra from which the hull is built are copies of like elements' compounds, so a missing competing phase is likelier than usual.", "The magnetic orders were compared without spin–orbit coupling, which is strong on Ru, and can change which is lowest.", "r²SCAN can choose the wrong magnetic order, or give one to a crystal that really has none."], "caution": "Some of these results are doubtful; see the notes after them.", "values": {"electron_mass_mₑ": 22, "electron_masses_by_direction_mₑ": {"in the ab plane": 26, "along c": 17}, "electron_density_of_states_mass_mₑ": 14, "effective_density_of_conduction_states_at_300_K_per_cm3": 1.3e+21, "distance_to_the_next_conduction_band_of_its_spin_eV": 0.0, "hole_mass_mₑ": 26, "hole_masses_by_direction_mₑ": {"in the ab plane": 26, "along c": 26}, "hole_density_of_states_mass_mₑ": 12, "effective_density_of_valence_states_at_300_K_per_cm3": 1e+21, "distance_to_the_next_valence_band_of_its_spin_eV": 0.76}, "structure": {"cell": {"a": 7.645, "c": 7.303}, "sites": [["Ra", "3a", 0, 0, 0], ["Ru", "3b", 0, 0, 0.5], ["F", "18h", 0.1174, 0.8826, 0.6554]], "relaxed_in": "r²SCAN", "starting_structure": "a guess, made by putting other elements into another crystal's structure, with its cell estimated from like compounds, by learned potentials and a fit to DFT's volumes"}, "ground_state": {"method": "r²SCAN", "program": "dft", "energy_above_hull_meV_per_atom": 0, "magnetic_order": "antiferromagnetic", "kind_of_order_is_decided_in_this_method": false}, "notes_on_the_results": {"notes": ["The gap of these bands, 0.60 eV, is well under HSE06's, 2.43, so their edges may be other states than the real ones, or have other shapes.", "The magnetic cell is twice as large as the crystal's primitive cell. That folds the bands, so the next band can be the same one, brought from another wavevector.", "The remaining notes are on the crystal's structure and ground state.", "The magnetic order is undecided, since the lowest states are too close to rank with confidence.", "Without a U, the gap in r²SCAN of a compound with moments on an open d shell can be several times too narrow."], "on_the_method": {"known_error": "We have no test on magnets or on bands as narrow as its electrons' and holes', whose masses depend strongly on the functional, and whose real carriers often hop as small polarons."}}, "run_times": {"this_property": ["r²SCAN single point with band energies, 4 runs (16 atoms, 250 k-points, spin-polarised): from 58 s (bands at 147 k-points) to 1.9 min (bands at 320 k-points) on 16 vCPUs (Intel Xeon), summing to 5.9 min.", "BoltzTraP2, band interpolation and Boltzmann transport (16 atoms, 6 bands, 179 irreducible k-points): 3 s on 4 vCPUs (AMD EPYC).", "Together these used 95 vCPU-minutes."]}}